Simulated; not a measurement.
{"series": "Thermal ALD from Ru(dmbd)(CO)3 and AlH3(N(CH3)3)", "what_changes": "the film or its face", "about": "These values are gathered from the members' own records, and the series may have further members that aren't given here. A pair of members is compared in the methods that have both. The methods disagree on it if two put it in opposite orders, each by more than any stated margin, and it's otherwise too close to tell if one is within that margin. Signs are counted likewise. A percentage is null where the mean size is within the margin. Agreement between methods doesn't show that they're right.", "quantities": [{"quantity": "the lowest temperature at which one dose of the precursor by itself leaves a C atom a nm² in broken ligands, in K", "methods_and_checks": ["Our own mean-field simulations of thermal ALD on one face of the film, every 25 °C from 50 to 650 °C, with rate constants from plane-wave DFT: rev-vdW-DF2's structures and vibrations, and each functional's single points. Doses are 10 Pa of the precursor for 2 s and 100 Pa of each co-reactant for 10 s. optB88-vdW is close kin to rev-vdW-DF2, and RPBE has no dispersion, which can give a molecule a false barrier to landing. The model has only the film's own surface and buries free carbon only where a quantity says so, so it can miss the decomposition that ends a real window. It assumes that by-products never return, so that an uphill cycle can run, that a dose of Si or B limits itself, and that just one layer of a compound film can react in a cycle, and mixes freely. It also assumes that H and a co-reactant's own species don't crowd the precursor's, though in DFT's layers they do. Many windows rest on that, so a note gives rev-vdW-DF2's value with shared crowding where it differs. Each cycle has its own list of steps, whose choice can change a carbon-bearing precursor's growth hundreds of times, and decide whether there is any. A full layer can jam, since a step's products need their whole size in it, which can give a false lack of growth. Growth can be very sensitive to those sizes: making one residue 7% smaller cut one cycle's a hundredfold, and giving fragments that differ only in H their own sizes, in place of one, moved some onsets by over 200 K, in several functionals alike. Growth counts as the film's where it's near its composition, the precursor doesn't go on depositing with its residues, and no one foreign solid stays favoured, with over one atom a nm² of its foreign elements on the face, through all the doses (in unlimited growth, the precursor's) of the last cycle, or of most of the last ones where they swing. One usually is after some dose, so a real film may be impure. Growth doesn't count as self-limited where a longer dose of the precursor, or of a co-reactant with Al or Zn, was found to raise the deposit steeply, to several layers. All four functionals put every checked deposition from a halide, a carbonyl or RuO4 too far uphill, by about half of its enthalpy's mean size, so a lack of growth, or etching, may be false even where they agree. This model missed our pass mark against published processes (70% of each outcome right, and temperatures within 50 K, better than guessing their median and 75% in order). So did an earlier version, whose cases guided its changes. It ran at its own doses, on flat faces, and is fitted to no case, but wasn't built blind to any. Growth counted, self-limited or not, at any temperature that the paper tried, unless one foreign solid stayed favoured. The figures are rev-vdW-DF2's. Its new cases are too few for a pass. Of 6 processes that grew the metal, it grew it in 3, but all of those are just old cases with one more dose. In 6 that grew an oxide or a nitride, it grew no metal, but nothing else either. For 7 precursors, its temperatures of decomposition were a mean 219 K from the published ones (42% of the absolute temperature; +162 K with its sign), or 120 K (23%; +40 K) if their carbon can become graphite, against 85 K for guessing their median. Many of the published ones are only upper bounds, and one is disputed. On the old cases, which are no test of the changes, it grew the metal in 19 of the 24 that did (RPBE in 4, and rev-vdW-DF2 in 2 if every adsorbate crowds every other), and wrongly in 3 of the 11 that didn't. It was off by 78 K (16%; +58 K) in 18 lowest reported temperatures of growth, against 47 K for guessing, and by 267 K (50%; +255 K) in 8 of decomposition, or 126 K (24%; +37 K) with graphite, against 86 K. Temperatures outside 50 to 650 °C count as those ends, and without graphite 9 of the 15 precursors didn't decompose below 650 °C. Most of the processes that grew the metal burn the ligands of Ru, Rh or Ir, and none confirms the model's growth from a chloride, or of a silicide or an aluminide. The model also missed our pass mark on published processes for Co, Cu, Ni, Pt, W and four nitrides, with no silicide or aluminide among them. They were listed beforehand, but the model was then changed after runs on closely related cycles, and a few weren't calculated. In rev-vdW-DF2 it grew the metal in 13 of 15 that did (7 if every adsorbate crowds every other, and 4 in RPBE), though two of those were only a Cu precursor's own decomposition. The count stayed at 13 until more of nitrogen's steps were added, which made it 14, but that came after these results had been seen, so the gain is no test. It grew the metal in just 2 of 12 more that had been set aside as poorer tests. It grew a conducting nitride in 2 of 10 that did, and only from 450 °C. Of 28 that gave an oxide, another nitride or nothing, it wrongly grew the conductor in 11 (4 with that crowding), and nothing in 14. With O₂ or O₃ as the only co-reactant, all 12 processes of Co, Cu, Ni and W really gave oxides, but it gave the metal in 7. It was off by a mean 122 K (23% of the absolute temperature; +89 K with its sign) in 11 lowest reported temperatures of growth, most of all on the nitrides, against 79 K for guessing their median. In 11 temperatures of decomposition, many only bounds and none on Cu or Ni, it was off by 264 K (51%; +264 K), or 135 K (26%; +84 K) with graphite, against 66 K. Those figures count as 650 °C the 2 that didn't grow below that, and the 7 that didn't decompose (1 with graphite)."], "members": [{"member": "RuAl(100)", "note": "None up to 923 K in RPBE. Any metal from the precursor by itself grows at this compound face's rates, though it would soon cover the face, so such growth may be false. The precursor's carbon has no sink in the model's main runs, so any that stays shuts the face, and limits the growth by assumption. A lack of deposition by the precursor alone, or a window's upper end, is therefore no sign that it's stable. In the other limit, if its carbon can also become graphite with no barrier, which may be too easy, the precursor alone first goes on depositing at 425 °C in rev-vdW-DF2. Only bare C atoms and chains become graphite, so any other fragments can jam the face, and delay that by over 100 K."}, {"member": "RuAl(110)", "note": "The precursor's carbon has no sink in the model's main runs, so any that stays shuts the face, and limits the growth by assumption. A lack of deposition by the precursor alone, or a window's upper end, is therefore no sign that it's stable. In the other limit, if its carbon can also become graphite with no barrier, which may be too easy, the precursor alone first goes on depositing at 175 °C in rev-vdW-DF2. Only bare C atoms and chains become graphite, so any other fragments can jam the face, and delay that by over 100 K.", "rev-vdW-DF2": 423.0, "r²SCAN+rVV10": 423.0, "optB88-vdW": 448.0, "RPBE": 398.0}]}, {"quantity": "the lowest temperature at which the precursor by itself goes on depositing if its carbon can also become graphite with no barrier, in K", "methods_and_checks": ["Our own mean-field simulations of thermal ALD on one face of the film, every 25 °C from 50 to 650 °C, with rate constants from plane-wave DFT: rev-vdW-DF2's structures and vibrations, and each functional's single points. Doses are 10 Pa of the precursor for 2 s and 100 Pa of each co-reactant for 10 s. optB88-vdW is close kin to rev-vdW-DF2, and RPBE has no dispersion, which can give a molecule a false barrier to landing. The model has only the film's own surface and buries free carbon only where a quantity says so, so it can miss the decomposition that ends a real window. It assumes that by-products never return, so that an uphill cycle can run, that a dose of Si or B limits itself, and that just one layer of a compound film can react in a cycle, and mixes freely. It also assumes that H and a co-reactant's own species don't crowd the precursor's, though in DFT's layers they do. Many windows rest on that, so a note gives rev-vdW-DF2's value with shared crowding where it differs. Each cycle has its own list of steps, whose choice can change a carbon-bearing precursor's growth hundreds of times, and decide whether there is any. A full layer can jam, since a step's products need their whole size in it, which can give a false lack of growth. Growth can be very sensitive to those sizes: making one residue 7% smaller cut one cycle's a hundredfold, and giving fragments that differ only in H their own sizes, in place of one, moved some onsets by over 200 K, in several functionals alike. Growth counts as the film's where it's near its composition, the precursor doesn't go on depositing with its residues, and no one foreign solid stays favoured, with over one atom a nm² of its foreign elements on the face, through all the doses (in unlimited growth, the precursor's) of the last cycle, or of most of the last ones where they swing. One usually is after some dose, so a real film may be impure. Growth doesn't count as self-limited where a longer dose of the precursor, or of a co-reactant with Al or Zn, was found to raise the deposit steeply, to several layers. All four functionals put every checked deposition from a halide, a carbonyl or RuO4 too far uphill, by about half of its enthalpy's mean size, so a lack of growth, or etching, may be false even where they agree. This model missed our pass mark against published processes (70% of each outcome right, and temperatures within 50 K, better than guessing their median and 75% in order). So did an earlier version, whose cases guided its changes. It ran at its own doses, on flat faces, and is fitted to no case, but wasn't built blind to any. Growth counted, self-limited or not, at any temperature that the paper tried, unless one foreign solid stayed favoured. The figures are rev-vdW-DF2's. Its new cases are too few for a pass. Of 6 processes that grew the metal, it grew it in 3, but all of those are just old cases with one more dose. In 6 that grew an oxide or a nitride, it grew no metal, but nothing else either. For 7 precursors, its temperatures of decomposition were a mean 219 K from the published ones (42% of the absolute temperature; +162 K with its sign), or 120 K (23%; +40 K) if their carbon can become graphite, against 85 K for guessing their median. Many of the published ones are only upper bounds, and one is disputed. On the old cases, which are no test of the changes, it grew the metal in 19 of the 24 that did (RPBE in 4, and rev-vdW-DF2 in 2 if every adsorbate crowds every other), and wrongly in 3 of the 11 that didn't. It was off by 78 K (16%; +58 K) in 18 lowest reported temperatures of growth, against 47 K for guessing, and by 267 K (50%; +255 K) in 8 of decomposition, or 126 K (24%; +37 K) with graphite, against 86 K. Temperatures outside 50 to 650 °C count as those ends, and without graphite 9 of the 15 precursors didn't decompose below 650 °C. Most of the processes that grew the metal burn the ligands of Ru, Rh or Ir, and none confirms the model's growth from a chloride, or of a silicide or an aluminide. The model also missed our pass mark on published processes for Co, Cu, Ni, Pt, W and four nitrides, with no silicide or aluminide among them. They were listed beforehand, but the model was then changed after runs on closely related cycles, and a few weren't calculated. In rev-vdW-DF2 it grew the metal in 13 of 15 that did (7 if every adsorbate crowds every other, and 4 in RPBE), though two of those were only a Cu precursor's own decomposition. The count stayed at 13 until more of nitrogen's steps were added, which made it 14, but that came after these results had been seen, so the gain is no test. It grew the metal in just 2 of 12 more that had been set aside as poorer tests. It grew a conducting nitride in 2 of 10 that did, and only from 450 °C. Of 28 that gave an oxide, another nitride or nothing, it wrongly grew the conductor in 11 (4 with that crowding), and nothing in 14. With O₂ or O₃ as the only co-reactant, all 12 processes of Co, Cu, Ni and W really gave oxides, but it gave the metal in 7. It was off by a mean 122 K (23% of the absolute temperature; +89 K with its sign) in 11 lowest reported temperatures of growth, most of all on the nitrides, against 79 K for guessing their median. In 11 temperatures of decomposition, many only bounds and none on Cu or Ni, it was off by 264 K (51%; +264 K), or 135 K (26%; +84 K) with graphite, against 66 K. Those figures count as 650 °C the 2 that didn't grow below that, and the 7 that didn't decompose (1 with graphite)."], "members": [{"member": "RuAl(100)", "note": "No temperature can be given in RPBE. Any metal from the precursor by itself grows at this compound face's rates, though it would soon cover the face, so such growth may be false. The precursor's carbon has no sink in the model's main runs, so any that stays shuts the face, and limits the growth by assumption. A lack of deposition by the precursor alone, or a window's upper end, is therefore no sign that it's stable. In the other limit, if its carbon can also become graphite with no barrier, which may be too easy, the precursor alone first goes on depositing at 425 °C in rev-vdW-DF2. Only bare C atoms and chains become graphite, so any other fragments can jam the face, and delay that by over 100 K.", "rev-vdW-DF2": 698.0, "r²SCAN+rVV10": 773.0, "optB88-vdW": 698.0}, {"member": "RuAl(110)", "note": "The precursor's carbon has no sink in the model's main runs, so any that stays shuts the face, and limits the growth by assumption. A lack of deposition by the precursor alone, or a window's upper end, is therefore no sign that it's stable. In the other limit, if its carbon can also become graphite with no barrier, which may be too easy, the precursor alone first goes on depositing at 175 °C in rev-vdW-DF2. Only bare C atoms and chains become graphite, so any other fragments can jam the face, and delay that by over 100 K.", "rev-vdW-DF2": 448.0, "r²SCAN+rVV10": 473.0, "optB88-vdW": 448.0, "RPBE": 523.0}], "agreement": {"margin": 25.0, "all methods but RPBE": {"on_each_member's_sign": {"agree": 2, "disagree": 0}, "on_each_pair's_order": {"agree": 1, "disagree": 0}}, "all methods": {"on_each_member's_sign": {"agree": 2, "disagree": 0}, "on_each_pair's_order": {"agree": 1, "disagree": 0}}, "r²SCAN+rVV10 against rev-vdW-DF2": {"on_each_member's_sign": {"agree": 2, "disagree": 0}, "on_each_pair's_order": {"agree": 1, "disagree": 0}, "mean_difference": 50.0, "mean_absolute_difference_as_percent_of_the_mean_size": 8.7, "mean_absolute_difference_in_changes_between_members_as_percent_of_their_mean_size": 20.0}, "optB88-vdW against rev-vdW-DF2": {"on_each_member's_sign": {"agree": 2, "disagree": 0}, "on_each_pair's_order": {"agree": 1, "disagree": 0}, "mean_difference": 0.0, "mean_absolute_difference_as_percent_of_the_mean_size": 0.0, "mean_absolute_difference_in_changes_between_members_as_percent_of_their_mean_size": 0.0}}}, {"quantity": "the width of the film's window of self-limited growth up to 400 °C, in K (25 for each temperature in it)", "methods_and_checks": ["Our own mean-field simulations of thermal ALD on one face of the film, every 25 °C from 50 to 650 °C, with rate constants from plane-wave DFT: rev-vdW-DF2's structures and vibrations, and each functional's single points. Doses are 10 Pa of the precursor for 2 s and 100 Pa of each co-reactant for 10 s. optB88-vdW is close kin to rev-vdW-DF2, and RPBE has no dispersion, which can give a molecule a false barrier to landing. The model has only the film's own surface and buries free carbon only where a quantity says so, so it can miss the decomposition that ends a real window. It assumes that by-products never return, so that an uphill cycle can run, that a dose of Si or B limits itself, and that just one layer of a compound film can react in a cycle, and mixes freely. It also assumes that H and a co-reactant's own species don't crowd the precursor's, though in DFT's layers they do. Many windows rest on that, so a note gives rev-vdW-DF2's value with shared crowding where it differs. Each cycle has its own list of steps, whose choice can change a carbon-bearing precursor's growth hundreds of times, and decide whether there is any. A full layer can jam, since a step's products need their whole size in it, which can give a false lack of growth. Growth can be very sensitive to those sizes: making one residue 7% smaller cut one cycle's a hundredfold, and giving fragments that differ only in H their own sizes, in place of one, moved some onsets by over 200 K, in several functionals alike. Growth counts as the film's where it's near its composition, the precursor doesn't go on depositing with its residues, and no one foreign solid stays favoured, with over one atom a nm² of its foreign elements on the face, through all the doses (in unlimited growth, the precursor's) of the last cycle, or of most of the last ones where they swing. One usually is after some dose, so a real film may be impure. Growth doesn't count as self-limited where a longer dose of the precursor, or of a co-reactant with Al or Zn, was found to raise the deposit steeply, to several layers. All four functionals put every checked deposition from a halide, a carbonyl or RuO4 too far uphill, by about half of its enthalpy's mean size, so a lack of growth, or etching, may be false even where they agree. This model missed our pass mark against published processes (70% of each outcome right, and temperatures within 50 K, better than guessing their median and 75% in order). So did an earlier version, whose cases guided its changes. It ran at its own doses, on flat faces, and is fitted to no case, but wasn't built blind to any. Growth counted, self-limited or not, at any temperature that the paper tried, unless one foreign solid stayed favoured. The figures are rev-vdW-DF2's. Its new cases are too few for a pass. Of 6 processes that grew the metal, it grew it in 3, but all of those are just old cases with one more dose. In 6 that grew an oxide or a nitride, it grew no metal, but nothing else either. For 7 precursors, its temperatures of decomposition were a mean 219 K from the published ones (42% of the absolute temperature; +162 K with its sign), or 120 K (23%; +40 K) if their carbon can become graphite, against 85 K for guessing their median. Many of the published ones are only upper bounds, and one is disputed. On the old cases, which are no test of the changes, it grew the metal in 19 of the 24 that did (RPBE in 4, and rev-vdW-DF2 in 2 if every adsorbate crowds every other), and wrongly in 3 of the 11 that didn't. It was off by 78 K (16%; +58 K) in 18 lowest reported temperatures of growth, against 47 K for guessing, and by 267 K (50%; +255 K) in 8 of decomposition, or 126 K (24%; +37 K) with graphite, against 86 K. Temperatures outside 50 to 650 °C count as those ends, and without graphite 9 of the 15 precursors didn't decompose below 650 °C. Most of the processes that grew the metal burn the ligands of Ru, Rh or Ir, and none confirms the model's growth from a chloride, or of a silicide or an aluminide. The model also missed our pass mark on published processes for Co, Cu, Ni, Pt, W and four nitrides, with no silicide or aluminide among them. They were listed beforehand, but the model was then changed after runs on closely related cycles, and a few weren't calculated. In rev-vdW-DF2 it grew the metal in 13 of 15 that did (7 if every adsorbate crowds every other, and 4 in RPBE), though two of those were only a Cu precursor's own decomposition. The count stayed at 13 until more of nitrogen's steps were added, which made it 14, but that came after these results had been seen, so the gain is no test. It grew the metal in just 2 of 12 more that had been set aside as poorer tests. It grew a conducting nitride in 2 of 10 that did, and only from 450 °C. Of 28 that gave an oxide, another nitride or nothing, it wrongly grew the conductor in 11 (4 with that crowding), and nothing in 14. With O₂ or O₃ as the only co-reactant, all 12 processes of Co, Cu, Ni and W really gave oxides, but it gave the metal in 7. It was off by a mean 122 K (23% of the absolute temperature; +89 K with its sign) in 11 lowest reported temperatures of growth, most of all on the nitrides, against 79 K for guessing their median. In 11 temperatures of decomposition, many only bounds and none on Cu or Ni, it was off by 264 K (51%; +264 K), or 135 K (26%; +84 K) with graphite, against 66 K. Those figures count as 650 °C the 2 that didn't grow below that, and the 7 that didn't decompose (1 with graphite)."], "members": [{"member": "RuAl(100)", "note": "Any metal from the precursor by itself grows at this compound face's rates, though it would soon cover the face, so such growth may be false. The precursor's carbon has no sink in the model's main runs, so any that stays shuts the face, and limits the growth by assumption. A lack of deposition by the precursor alone, or a window's upper end, is therefore no sign that it's stable. In the other limit, if its carbon can also become graphite with no barrier, which may be too easy, the precursor alone first goes on depositing at 425 °C in rev-vdW-DF2. Only bare C atoms and chains become graphite, so any other fragments can jam the face, and delay that by over 100 K. No calculated solid limits how fast AlH3 can leave, so that volatility is assumed.", "rev-vdW-DF2": 0.0, "r²SCAN+rVV10": 0.0, "optB88-vdW": 0.0, "RPBE": 0.0}, {"member": "RuAl(110)", "note": "The precursor's carbon has no sink in the model's main runs, so any that stays shuts the face, and limits the growth by assumption. A lack of deposition by the precursor alone, or a window's upper end, is therefore no sign that it's stable. In the other limit, if its carbon can also become graphite with no barrier, which may be too easy, the precursor alone first goes on depositing at 175 °C in rev-vdW-DF2. Only bare C atoms and chains become graphite, so any other fragments can jam the face, and delay that by over 100 K.", "rev-vdW-DF2": 0.0, "r²SCAN+rVV10": 0.0, "optB88-vdW": 0.0, "RPBE": 0.0}], "agreement": {"margin": 25.0, "all methods but RPBE": {"on_each_member's_sign": {"agree": 0, "disagree": 0, "too_close_to_tell": 2}, "on_each_pair's_order": {"agree": 0, "disagree": 0, "too_close_to_tell": 1}}, "all methods": {"on_each_member's_sign": {"agree": 0, "disagree": 0, "too_close_to_tell": 2}, "on_each_pair's_order": {"agree": 0, "disagree": 0, "too_close_to_tell": 1}}, "r²SCAN+rVV10 against rev-vdW-DF2": {"on_each_member's_sign": {"agree": 0, "disagree": 0, "too_close_to_tell": 2}, "on_each_pair's_order": {"agree": 0, "disagree": 0, "too_close_to_tell": 1}, "mean_difference": 0.0, "mean_absolute_difference_as_percent_of_the_mean_size": null, "mean_absolute_difference_in_changes_between_members_as_percent_of_their_mean_size": null}, "optB88-vdW against rev-vdW-DF2": {"on_each_member's_sign": {"agree": 0, "disagree": 0, "too_close_to_tell": 2}, "on_each_pair's_order": {"agree": 0, "disagree": 0, "too_close_to_tell": 1}, "mean_difference": 0.0, "mean_absolute_difference_as_percent_of_the_mean_size": null, "mean_absolute_difference_in_changes_between_members_as_percent_of_their_mean_size": null}, "RPBE against rev-vdW-DF2": {"on_each_member's_sign": {"agree": 0, "disagree": 0, "too_close_to_tell": 2}, "on_each_pair's_order": {"agree": 0, "disagree": 0, "too_close_to_tell": 1}, "mean_difference": 0.0, "mean_absolute_difference_as_percent_of_the_mean_size": null, "mean_absolute_difference_in_changes_between_members_as_percent_of_their_mean_size": null}}}]}